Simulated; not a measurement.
{"series": "Thermal ALD from Co(CH2CHCH2)(CO)3 and SiH3CH3", "what_changes": "the film or its face", "about": "These values are gathered from the members' own records, and the series may have further members that aren't given here. A pair of members is compared in the methods that have both. The methods disagree on it if two put it in opposite orders, each by more than any stated margin, and it's otherwise too close to tell if one is within that margin. Signs are counted likewise. A percentage is null where the mean size is within the margin. Agreement between methods doesn't show that they're right.", "quantities": [{"quantity": "the lowest temperature at which the precursor by itself goes on depositing its metal, or a carbide, nitride, oxide or phosphide of it, in K", "methods_and_checks": ["Our own mean-field simulations of thermal ALD on one face of the film, every 25 °C from 50 to 650 °C, with rate constants from plane-wave DFT: rev-vdW-DF2's structures and vibrations, and each functional's single points. Doses are 10 Pa of the precursor for 2 s and 100 Pa of each co-reactant for 10 s. optB88-vdW is close kin to rev-vdW-DF2, and RPBE has no dispersion, which can give a molecule a false barrier to landing. The model has only the film's own surface and buries free carbon only where a quantity says so, so it can miss the decomposition that ends a real window. It assumes that by-products never return, so that an uphill cycle can run, that a dose of Si or B limits itself, and that just one layer of a compound film can react in a cycle, and mixes freely. It also assumes that H and a co-reactant's own species don't crowd the precursor's, though in DFT's layers they do. Many windows rest on that, so a note gives rev-vdW-DF2's value with shared crowding where it differs. Each cycle has its own list of steps, whose choice can change a carbon-bearing precursor's growth hundreds of times, and decide whether there is any. A full layer can jam, since a step's products need their whole size in it, which can give a false lack of growth. Growth can be very sensitive to those sizes: making one residue 7% smaller cut one cycle's a hundredfold, and giving fragments that differ only in H their own sizes, in place of one, moved some onsets by over 200 K, in several functionals alike. Growth counts as the film's where it's near its composition, the precursor doesn't go on depositing with its residues, and no one foreign solid stays favoured, with over one atom a nm² of its foreign elements on the face, through all the doses (in unlimited growth, the precursor's) of the last cycle, or of most of the last ones where they swing. One usually is after some dose, so a real film may be impure. Growth doesn't count as self-limited where a longer dose of the precursor, or of a co-reactant with Al or Zn, was found to raise the deposit steeply, to several layers. All four functionals put every checked deposition from a halide, a carbonyl or RuO4 too far uphill, by about half of its enthalpy's mean size, so a lack of growth, or etching, may be false even where they agree. This model missed our pass mark against published processes (70% of each outcome right, and temperatures within 50 K, better than guessing their median and 75% in order). So did an earlier version, whose cases guided its changes. It ran at its own doses, on flat faces, and is fitted to no case, but wasn't built blind to any. Growth counted, self-limited or not, at any temperature that the paper tried, unless one foreign solid stayed favoured. The figures are rev-vdW-DF2's. Its new cases are too few for a pass. Of 6 processes that grew the metal, it grew it in 3, but all of those are just old cases with one more dose. In 6 that grew an oxide or a nitride, it grew no metal, but nothing else either. For 7 precursors, its temperatures of decomposition were a mean 219 K from the published ones (42% of the absolute temperature; +162 K with its sign), or 120 K (23%; +40 K) if their carbon can become graphite, against 85 K for guessing their median. Many of the published ones are only upper bounds, and one is disputed. On the old cases, which are no test of the changes, it grew the metal in 19 of the 24 that did (RPBE in 4, and rev-vdW-DF2 in 2 if every adsorbate crowds every other), and wrongly in 3 of the 11 that didn't. It was off by 78 K (16%; +58 K) in 18 lowest reported temperatures of growth, against 47 K for guessing, and by 267 K (50%; +255 K) in 8 of decomposition, or 126 K (24%; +37 K) with graphite, against 86 K. Temperatures outside 50 to 650 °C count as those ends, and without graphite 9 of the 15 precursors didn't decompose below 650 °C. Most of the processes that grew the metal burn the ligands of Ru, Rh or Ir, and none confirms the model's growth from a chloride, or of a silicide or an aluminide. The model also missed our pass mark on published processes for Co, Cu, Ni, Pt, W and four nitrides, with no silicide or aluminide among them. They were listed beforehand, but the model was then changed after runs on closely related cycles, and a few weren't calculated. In rev-vdW-DF2 it grew the metal in 13 of 15 that did (7 if every adsorbate crowds every other, and 4 in RPBE), though two of those were only a Cu precursor's own decomposition. The count stayed at 13 until more of nitrogen's steps were added, which made it 14, but that came after these results had been seen, so the gain is no test. It grew the metal in just 2 of 12 more that had been set aside as poorer tests. It grew a conducting nitride in 2 of 10 that did, and only from 450 °C. Of 28 that gave an oxide, another nitride or nothing, it wrongly grew the conductor in 11 (4 with that crowding), and nothing in 14. With O₂ or O₃ as the only co-reactant, all 12 processes of Co, Cu, Ni and W really gave oxides, but it gave the metal in 7. It was off by a mean 122 K (23% of the absolute temperature; +89 K with its sign) in 11 lowest reported temperatures of growth, most of all on the nitrides, against 79 K for guessing their median. In 11 temperatures of decomposition, many only bounds and none on Cu or Ni, it was off by 264 K (51%; +264 K), or 135 K (26%; +84 K) with graphite, against 66 K. Those figures count as 650 °C the 2 that didn't grow below that, and the 7 that didn't decompose (1 with graphite)."], "members": [{"member": "CoSi(100)", "note": "With shared crowding, 448 K. Any metal from the precursor by itself grows at this compound face's rates, though it would soon cover the face, so such growth may be false. The precursor's carbon has no sink in the model's main runs, so any that stays shuts the face, and limits the growth by assumption. A lack of deposition by the precursor alone, or a window's upper end, is therefore no sign that it's stable. In the other limit, if its carbon can also become graphite with no barrier, which may be too easy, the precursor alone first goes on depositing at 200 °C in rev-vdW-DF2. Only bare C atoms and chains become graphite, so any other fragments can jam the face, and delay that by over 100 K.", "rev-vdW-DF2": 548.0, "r²SCAN+rVV10": 673.0, "optB88-vdW": 473.0, "RPBE": 548.0}, {"member": "CoSi₂(110)", "note": "No temperature can be given in rev-vdW-DF2, r²SCAN+rVV10, optB88-vdW and RPBE. With shared crowding, 773 K. The precursor's carbon has no sink in the model's main runs, so any that stays shuts the face, and limits the growth by assumption. A lack of deposition by the precursor alone, or a window's upper end, is therefore no sign that it's stable. In the other limit, if its carbon can also become graphite with no barrier, which may be too easy, the precursor alone first goes on depositing at 475 °C in rev-vdW-DF2. Only bare C atoms and chains become graphite, so any other fragments can jam the face, and delay that by over 100 K."}, {"member": "CoSi₂(111)", "note": "No temperature can be given in RPBE. With shared crowding, 548 K. Any metal from the precursor by itself grows at this compound face's rates, though it would soon cover the face, so such growth may be false. The precursor's carbon has no sink in the model's main runs, so any that stays shuts the face, and limits the growth by assumption. A lack of deposition by the precursor alone, or a window's upper end, is therefore no sign that it's stable. In the other limit, if its carbon can also become graphite with no barrier, which may be too easy, the precursor alone first goes on depositing at 250 °C in rev-vdW-DF2. Only bare C atoms and chains become graphite, so any other fragments can jam the face, and delay that by over 100 K.", "rev-vdW-DF2": 523.0, "optB88-vdW": 573.0}]}, {"quantity": "the lowest temperature at which one dose of the precursor by itself leaves a C atom a nm² in broken ligands, in K", "methods_and_checks": ["Our own mean-field simulations of thermal ALD on one face of the film, every 25 °C from 50 to 650 °C, with rate constants from plane-wave DFT: rev-vdW-DF2's structures and vibrations, and each functional's single points. Doses are 10 Pa of the precursor for 2 s and 100 Pa of each co-reactant for 10 s. optB88-vdW is close kin to rev-vdW-DF2, and RPBE has no dispersion, which can give a molecule a false barrier to landing. The model has only the film's own surface and buries free carbon only where a quantity says so, so it can miss the decomposition that ends a real window. It assumes that by-products never return, so that an uphill cycle can run, that a dose of Si or B limits itself, and that just one layer of a compound film can react in a cycle, and mixes freely. It also assumes that H and a co-reactant's own species don't crowd the precursor's, though in DFT's layers they do. Many windows rest on that, so a note gives rev-vdW-DF2's value with shared crowding where it differs. Each cycle has its own list of steps, whose choice can change a carbon-bearing precursor's growth hundreds of times, and decide whether there is any. A full layer can jam, since a step's products need their whole size in it, which can give a false lack of growth. Growth can be very sensitive to those sizes: making one residue 7% smaller cut one cycle's a hundredfold, and giving fragments that differ only in H their own sizes, in place of one, moved some onsets by over 200 K, in several functionals alike. Growth counts as the film's where it's near its composition, the precursor doesn't go on depositing with its residues, and no one foreign solid stays favoured, with over one atom a nm² of its foreign elements on the face, through all the doses (in unlimited growth, the precursor's) of the last cycle, or of most of the last ones where they swing. One usually is after some dose, so a real film may be impure. Growth doesn't count as self-limited where a longer dose of the precursor, or of a co-reactant with Al or Zn, was found to raise the deposit steeply, to several layers. All four functionals put every checked deposition from a halide, a carbonyl or RuO4 too far uphill, by about half of its enthalpy's mean size, so a lack of growth, or etching, may be false even where they agree. This model missed our pass mark against published processes (70% of each outcome right, and temperatures within 50 K, better than guessing their median and 75% in order). So did an earlier version, whose cases guided its changes. It ran at its own doses, on flat faces, and is fitted to no case, but wasn't built blind to any. Growth counted, self-limited or not, at any temperature that the paper tried, unless one foreign solid stayed favoured. The figures are rev-vdW-DF2's. Its new cases are too few for a pass. Of 6 processes that grew the metal, it grew it in 3, but all of those are just old cases with one more dose. In 6 that grew an oxide or a nitride, it grew no metal, but nothing else either. For 7 precursors, its temperatures of decomposition were a mean 219 K from the published ones (42% of the absolute temperature; +162 K with its sign), or 120 K (23%; +40 K) if their carbon can become graphite, against 85 K for guessing their median. Many of the published ones are only upper bounds, and one is disputed. On the old cases, which are no test of the changes, it grew the metal in 19 of the 24 that did (RPBE in 4, and rev-vdW-DF2 in 2 if every adsorbate crowds every other), and wrongly in 3 of the 11 that didn't. It was off by 78 K (16%; +58 K) in 18 lowest reported temperatures of growth, against 47 K for guessing, and by 267 K (50%; +255 K) in 8 of decomposition, or 126 K (24%; +37 K) with graphite, against 86 K. Temperatures outside 50 to 650 °C count as those ends, and without graphite 9 of the 15 precursors didn't decompose below 650 °C. Most of the processes that grew the metal burn the ligands of Ru, Rh or Ir, and none confirms the model's growth from a chloride, or of a silicide or an aluminide. The model also missed our pass mark on published processes for Co, Cu, Ni, Pt, W and four nitrides, with no silicide or aluminide among them. They were listed beforehand, but the model was then changed after runs on closely related cycles, and a few weren't calculated. In rev-vdW-DF2 it grew the metal in 13 of 15 that did (7 if every adsorbate crowds every other, and 4 in RPBE), though two of those were only a Cu precursor's own decomposition. The count stayed at 13 until more of nitrogen's steps were added, which made it 14, but that came after these results had been seen, so the gain is no test. It grew the metal in just 2 of 12 more that had been set aside as poorer tests. It grew a conducting nitride in 2 of 10 that did, and only from 450 °C. Of 28 that gave an oxide, another nitride or nothing, it wrongly grew the conductor in 11 (4 with that crowding), and nothing in 14. With O₂ or O₃ as the only co-reactant, all 12 processes of Co, Cu, Ni and W really gave oxides, but it gave the metal in 7. It was off by a mean 122 K (23% of the absolute temperature; +89 K with its sign) in 11 lowest reported temperatures of growth, most of all on the nitrides, against 79 K for guessing their median. In 11 temperatures of decomposition, many only bounds and none on Cu or Ni, it was off by 264 K (51%; +264 K), or 135 K (26%; +84 K) with graphite, against 66 K. Those figures count as 650 °C the 2 that didn't grow below that, and the 7 that didn't decompose (1 with graphite)."], "members": [{"member": "CoSi(100)", "note": "With shared crowding, 423 K. Any metal from the precursor by itself grows at this compound face's rates, though it would soon cover the face, so such growth may be false. The precursor's carbon has no sink in the model's main runs, so any that stays shuts the face, and limits the growth by assumption. A lack of deposition by the precursor alone, or a window's upper end, is therefore no sign that it's stable. In the other limit, if its carbon can also become graphite with no barrier, which may be too easy, the precursor alone first goes on depositing at 200 °C in rev-vdW-DF2. Only bare C atoms and chains become graphite, so any other fragments can jam the face, and delay that by over 100 K.", "rev-vdW-DF2": 398.0, "r²SCAN+rVV10": 423.0, "optB88-vdW": 398.0, "RPBE": 398.0}, {"member": "CoSi₂(110)", "note": "None up to 923 K in RPBE. Perhaps lower in rev-vdW-DF2, r²SCAN+rVV10 and optB88-vdW. The precursor's carbon has no sink in the model's main runs, so any that stays shuts the face, and limits the growth by assumption. A lack of deposition by the precursor alone, or a window's upper end, is therefore no sign that it's stable. In the other limit, if its carbon can also become graphite with no barrier, which may be too easy, the precursor alone first goes on depositing at 475 °C in rev-vdW-DF2. Only bare C atoms and chains become graphite, so any other fragments can jam the face, and delay that by over 100 K.", "rev-vdW-DF2": 323.0, "r²SCAN+rVV10": 323.0, "optB88-vdW": 323.0}, {"member": "CoSi₂(111)", "note": "None up to 923 K in RPBE. Perhaps lower in rev-vdW-DF2, r²SCAN+rVV10 and optB88-vdW. Any metal from the precursor by itself grows at this compound face's rates, though it would soon cover the face, so such growth may be false. The precursor's carbon has no sink in the model's main runs, so any that stays shuts the face, and limits the growth by assumption. A lack of deposition by the precursor alone, or a window's upper end, is therefore no sign that it's stable. In the other limit, if its carbon can also become graphite with no barrier, which may be too easy, the precursor alone first goes on depositing at 250 °C in rev-vdW-DF2. Only bare C atoms and chains become graphite, so any other fragments can jam the face, and delay that by over 100 K.", "rev-vdW-DF2": 323.0, "r²SCAN+rVV10": 323.0, "optB88-vdW": 323.0}], "agreement": {"margin": 25.0, "all methods but RPBE": {"on_each_member's_sign": {"agree": 3, "disagree": 0}, "on_each_pair's_order": {"agree": 2, "disagree": 0, "too_close_to_tell": 1}}, "all methods": {"on_each_member's_sign": {"agree": 3, "disagree": 0}, "on_each_pair's_order": {"agree": 2, "disagree": 0, "too_close_to_tell": 1}}, "r²SCAN+rVV10 against rev-vdW-DF2": {"on_each_member's_sign": {"agree": 3, "disagree": 0}, "on_each_pair's_order": {"agree": 2, "disagree": 0, "too_close_to_tell": 1}, "mean_difference": 8.33, "mean_absolute_difference_as_percent_of_the_mean_size": 2.4, "mean_absolute_difference_in_changes_between_members_as_percent_of_their_mean_size": 33.3}, "optB88-vdW against rev-vdW-DF2": {"on_each_member's_sign": {"agree": 3, "disagree": 0}, "on_each_pair's_order": {"agree": 2, "disagree": 0, "too_close_to_tell": 1}, "mean_difference": 0.0, "mean_absolute_difference_as_percent_of_the_mean_size": 0.0, "mean_absolute_difference_in_changes_between_members_as_percent_of_their_mean_size": 0.0}}}, {"quantity": "the lowest temperature at which the precursor by itself goes on depositing if its carbon can also become graphite with no barrier, in K", "methods_and_checks": ["Our own mean-field simulations of thermal ALD on one face of the film, every 25 °C from 50 to 650 °C, with rate constants from plane-wave DFT: rev-vdW-DF2's structures and vibrations, and each functional's single points. Doses are 10 Pa of the precursor for 2 s and 100 Pa of each co-reactant for 10 s. optB88-vdW is close kin to rev-vdW-DF2, and RPBE has no dispersion, which can give a molecule a false barrier to landing. The model has only the film's own surface and buries free carbon only where a quantity says so, so it can miss the decomposition that ends a real window. It assumes that by-products never return, so that an uphill cycle can run, that a dose of Si or B limits itself, and that just one layer of a compound film can react in a cycle, and mixes freely. It also assumes that H and a co-reactant's own species don't crowd the precursor's, though in DFT's layers they do. Many windows rest on that, so a note gives rev-vdW-DF2's value with shared crowding where it differs. Each cycle has its own list of steps, whose choice can change a carbon-bearing precursor's growth hundreds of times, and decide whether there is any. A full layer can jam, since a step's products need their whole size in it, which can give a false lack of growth. Growth can be very sensitive to those sizes: making one residue 7% smaller cut one cycle's a hundredfold, and giving fragments that differ only in H their own sizes, in place of one, moved some onsets by over 200 K, in several functionals alike. Growth counts as the film's where it's near its composition, the precursor doesn't go on depositing with its residues, and no one foreign solid stays favoured, with over one atom a nm² of its foreign elements on the face, through all the doses (in unlimited growth, the precursor's) of the last cycle, or of most of the last ones where they swing. One usually is after some dose, so a real film may be impure. Growth doesn't count as self-limited where a longer dose of the precursor, or of a co-reactant with Al or Zn, was found to raise the deposit steeply, to several layers. All four functionals put every checked deposition from a halide, a carbonyl or RuO4 too far uphill, by about half of its enthalpy's mean size, so a lack of growth, or etching, may be false even where they agree. This model missed our pass mark against published processes (70% of each outcome right, and temperatures within 50 K, better than guessing their median and 75% in order). So did an earlier version, whose cases guided its changes. It ran at its own doses, on flat faces, and is fitted to no case, but wasn't built blind to any. Growth counted, self-limited or not, at any temperature that the paper tried, unless one foreign solid stayed favoured. The figures are rev-vdW-DF2's. Its new cases are too few for a pass. Of 6 processes that grew the metal, it grew it in 3, but all of those are just old cases with one more dose. In 6 that grew an oxide or a nitride, it grew no metal, but nothing else either. For 7 precursors, its temperatures of decomposition were a mean 219 K from the published ones (42% of the absolute temperature; +162 K with its sign), or 120 K (23%; +40 K) if their carbon can become graphite, against 85 K for guessing their median. Many of the published ones are only upper bounds, and one is disputed. On the old cases, which are no test of the changes, it grew the metal in 19 of the 24 that did (RPBE in 4, and rev-vdW-DF2 in 2 if every adsorbate crowds every other), and wrongly in 3 of the 11 that didn't. It was off by 78 K (16%; +58 K) in 18 lowest reported temperatures of growth, against 47 K for guessing, and by 267 K (50%; +255 K) in 8 of decomposition, or 126 K (24%; +37 K) with graphite, against 86 K. Temperatures outside 50 to 650 °C count as those ends, and without graphite 9 of the 15 precursors didn't decompose below 650 °C. Most of the processes that grew the metal burn the ligands of Ru, Rh or Ir, and none confirms the model's growth from a chloride, or of a silicide or an aluminide. The model also missed our pass mark on published processes for Co, Cu, Ni, Pt, W and four nitrides, with no silicide or aluminide among them. They were listed beforehand, but the model was then changed after runs on closely related cycles, and a few weren't calculated. In rev-vdW-DF2 it grew the metal in 13 of 15 that did (7 if every adsorbate crowds every other, and 4 in RPBE), though two of those were only a Cu precursor's own decomposition. The count stayed at 13 until more of nitrogen's steps were added, which made it 14, but that came after these results had been seen, so the gain is no test. It grew the metal in just 2 of 12 more that had been set aside as poorer tests. It grew a conducting nitride in 2 of 10 that did, and only from 450 °C. Of 28 that gave an oxide, another nitride or nothing, it wrongly grew the conductor in 11 (4 with that crowding), and nothing in 14. With O₂ or O₃ as the only co-reactant, all 12 processes of Co, Cu, Ni and W really gave oxides, but it gave the metal in 7. It was off by a mean 122 K (23% of the absolute temperature; +89 K with its sign) in 11 lowest reported temperatures of growth, most of all on the nitrides, against 79 K for guessing their median. In 11 temperatures of decomposition, many only bounds and none on Cu or Ni, it was off by 264 K (51%; +264 K), or 135 K (26%; +84 K) with graphite, against 66 K. Those figures count as 650 °C the 2 that didn't grow below that, and the 7 that didn't decompose (1 with graphite)."], "members": [{"member": "CoSi(100)", "note": "With shared crowding, 423 K. Any metal from the precursor by itself grows at this compound face's rates, though it would soon cover the face, so such growth may be false. The precursor's carbon has no sink in the model's main runs, so any that stays shuts the face, and limits the growth by assumption. A lack of deposition by the precursor alone, or a window's upper end, is therefore no sign that it's stable. In the other limit, if its carbon can also become graphite with no barrier, which may be too easy, the precursor alone first goes on depositing at 200 °C in rev-vdW-DF2. Only bare C atoms and chains become graphite, so any other fragments can jam the face, and delay that by over 100 K.", "rev-vdW-DF2": 473.0, "optB88-vdW": 473.0, "RPBE": 523.0}, {"member": "CoSi₂(110)", "note": "No temperature can be given in RPBE. With shared crowding, none. The precursor's carbon has no sink in the model's main runs, so any that stays shuts the face, and limits the growth by assumption. A lack of deposition by the precursor alone, or a window's upper end, is therefore no sign that it's stable. In the other limit, if its carbon can also become graphite with no barrier, which may be too easy, the precursor alone first goes on depositing at 475 °C in rev-vdW-DF2. Only bare C atoms and chains become graphite, so any other fragments can jam the face, and delay that by over 100 K.", "rev-vdW-DF2": 748.0, "r²SCAN+rVV10": 798.0, "optB88-vdW": 723.0}, {"member": "CoSi₂(111)", "note": "No temperature can be given in RPBE. With shared crowding, 548 K. Any metal from the precursor by itself grows at this compound face's rates, though it would soon cover the face, so such growth may be false. The precursor's carbon has no sink in the model's main runs, so any that stays shuts the face, and limits the growth by assumption. A lack of deposition by the precursor alone, or a window's upper end, is therefore no sign that it's stable. In the other limit, if its carbon can also become graphite with no barrier, which may be too easy, the precursor alone first goes on depositing at 250 °C in rev-vdW-DF2. Only bare C atoms and chains become graphite, so any other fragments can jam the face, and delay that by over 100 K.", "rev-vdW-DF2": 523.0, "optB88-vdW": 573.0}]}, {"quantity": "the width of the film's window of self-limited growth up to 400 °C, in K (25 for each temperature in it)", "methods_and_checks": ["Our own mean-field simulations of thermal ALD on one face of the film, every 25 °C from 50 to 650 °C, with rate constants from plane-wave DFT: rev-vdW-DF2's structures and vibrations, and each functional's single points. Doses are 10 Pa of the precursor for 2 s and 100 Pa of each co-reactant for 10 s. optB88-vdW is close kin to rev-vdW-DF2, and RPBE has no dispersion, which can give a molecule a false barrier to landing. The model has only the film's own surface and buries free carbon only where a quantity says so, so it can miss the decomposition that ends a real window. It assumes that by-products never return, so that an uphill cycle can run, that a dose of Si or B limits itself, and that just one layer of a compound film can react in a cycle, and mixes freely. It also assumes that H and a co-reactant's own species don't crowd the precursor's, though in DFT's layers they do. Many windows rest on that, so a note gives rev-vdW-DF2's value with shared crowding where it differs. Each cycle has its own list of steps, whose choice can change a carbon-bearing precursor's growth hundreds of times, and decide whether there is any. A full layer can jam, since a step's products need their whole size in it, which can give a false lack of growth. Growth can be very sensitive to those sizes: making one residue 7% smaller cut one cycle's a hundredfold, and giving fragments that differ only in H their own sizes, in place of one, moved some onsets by over 200 K, in several functionals alike. Growth counts as the film's where it's near its composition, the precursor doesn't go on depositing with its residues, and no one foreign solid stays favoured, with over one atom a nm² of its foreign elements on the face, through all the doses (in unlimited growth, the precursor's) of the last cycle, or of most of the last ones where they swing. One usually is after some dose, so a real film may be impure. Growth doesn't count as self-limited where a longer dose of the precursor, or of a co-reactant with Al or Zn, was found to raise the deposit steeply, to several layers. All four functionals put every checked deposition from a halide, a carbonyl or RuO4 too far uphill, by about half of its enthalpy's mean size, so a lack of growth, or etching, may be false even where they agree. This model missed our pass mark against published processes (70% of each outcome right, and temperatures within 50 K, better than guessing their median and 75% in order). So did an earlier version, whose cases guided its changes. It ran at its own doses, on flat faces, and is fitted to no case, but wasn't built blind to any. Growth counted, self-limited or not, at any temperature that the paper tried, unless one foreign solid stayed favoured. The figures are rev-vdW-DF2's. Its new cases are too few for a pass. Of 6 processes that grew the metal, it grew it in 3, but all of those are just old cases with one more dose. In 6 that grew an oxide or a nitride, it grew no metal, but nothing else either. For 7 precursors, its temperatures of decomposition were a mean 219 K from the published ones (42% of the absolute temperature; +162 K with its sign), or 120 K (23%; +40 K) if their carbon can become graphite, against 85 K for guessing their median. Many of the published ones are only upper bounds, and one is disputed. On the old cases, which are no test of the changes, it grew the metal in 19 of the 24 that did (RPBE in 4, and rev-vdW-DF2 in 2 if every adsorbate crowds every other), and wrongly in 3 of the 11 that didn't. It was off by 78 K (16%; +58 K) in 18 lowest reported temperatures of growth, against 47 K for guessing, and by 267 K (50%; +255 K) in 8 of decomposition, or 126 K (24%; +37 K) with graphite, against 86 K. Temperatures outside 50 to 650 °C count as those ends, and without graphite 9 of the 15 precursors didn't decompose below 650 °C. Most of the processes that grew the metal burn the ligands of Ru, Rh or Ir, and none confirms the model's growth from a chloride, or of a silicide or an aluminide. The model also missed our pass mark on published processes for Co, Cu, Ni, Pt, W and four nitrides, with no silicide or aluminide among them. They were listed beforehand, but the model was then changed after runs on closely related cycles, and a few weren't calculated. In rev-vdW-DF2 it grew the metal in 13 of 15 that did (7 if every adsorbate crowds every other, and 4 in RPBE), though two of those were only a Cu precursor's own decomposition. The count stayed at 13 until more of nitrogen's steps were added, which made it 14, but that came after these results had been seen, so the gain is no test. It grew the metal in just 2 of 12 more that had been set aside as poorer tests. It grew a conducting nitride in 2 of 10 that did, and only from 450 °C. Of 28 that gave an oxide, another nitride or nothing, it wrongly grew the conductor in 11 (4 with that crowding), and nothing in 14. With O₂ or O₃ as the only co-reactant, all 12 processes of Co, Cu, Ni and W really gave oxides, but it gave the metal in 7. It was off by a mean 122 K (23% of the absolute temperature; +89 K with its sign) in 11 lowest reported temperatures of growth, most of all on the nitrides, against 79 K for guessing their median. In 11 temperatures of decomposition, many only bounds and none on Cu or Ni, it was off by 264 K (51%; +264 K), or 135 K (26%; +84 K) with graphite, against 66 K. Those figures count as 650 °C the 2 that didn't grow below that, and the 7 that didn't decompose (1 with graphite)."], "members": [{"member": "CoSi(100)", "note": "Any metal from the precursor by itself grows at this compound face's rates, though it would soon cover the face, so such growth may be false. The precursor's carbon has no sink in the model's main runs, so any that stays shuts the face, and limits the growth by assumption. A lack of deposition by the precursor alone, or a window's upper end, is therefore no sign that it's stable. In the other limit, if its carbon can also become graphite with no barrier, which may be too easy, the precursor alone first goes on depositing at 200 °C in rev-vdW-DF2. Only bare C atoms and chains become graphite, so any other fragments can jam the face, and delay that by over 100 K. Growth counts as self-limited at 375 to 500 °C in RPBE, though it's unlimited at a lower temperature. Only thresholds tell the two apart, so it may still rise in step with the dose. ", "rev-vdW-DF2": 0.0, "r²SCAN+rVV10": 0.0, "optB88-vdW": 0.0, "RPBE": 0.0}, {"member": "CoSi₂(110)", "note": "The precursor's carbon has no sink in the model's main runs, so any that stays shuts the face, and limits the growth by assumption. A lack of deposition by the precursor alone, or a window's upper end, is therefore no sign that it's stable. In the other limit, if its carbon can also become graphite with no barrier, which may be too easy, the precursor alone first goes on depositing at 475 °C in rev-vdW-DF2. Only bare C atoms and chains become graphite, so any other fragments can jam the face, and delay that by over 100 K.", "rev-vdW-DF2": 0.0, "r²SCAN+rVV10": 0.0, "optB88-vdW": 0.0, "RPBE": 0.0}, {"member": "CoSi₂(111)", "note": "Any metal from the precursor by itself grows at this compound face's rates, though it would soon cover the face, so such growth may be false. The precursor's carbon has no sink in the model's main runs, so any that stays shuts the face, and limits the growth by assumption. A lack of deposition by the precursor alone, or a window's upper end, is therefore no sign that it's stable. In the other limit, if its carbon can also become graphite with no barrier, which may be too easy, the precursor alone first goes on depositing at 250 °C in rev-vdW-DF2. Only bare C atoms and chains become graphite, so any other fragments can jam the face, and delay that by over 100 K. In rev-vdW-DF2 at 400 °C a dose converts or removes nearly all of the main solid in the one layer within reach, so with a deeper reach it might go on.", "rev-vdW-DF2": 0.0, "r²SCAN+rVV10": 0.0, "optB88-vdW": 0.0, "RPBE": 0.0}], "agreement": {"margin": 25.0, "all methods but RPBE": {"on_each_member's_sign": {"agree": 0, "disagree": 0, "too_close_to_tell": 3}, "on_each_pair's_order": {"agree": 0, "disagree": 0, "too_close_to_tell": 3}}, "all methods": {"on_each_member's_sign": {"agree": 0, "disagree": 0, "too_close_to_tell": 3}, "on_each_pair's_order": {"agree": 0, "disagree": 0, "too_close_to_tell": 3}}, "r²SCAN+rVV10 against rev-vdW-DF2": {"on_each_member's_sign": {"agree": 0, "disagree": 0, "too_close_to_tell": 3}, "on_each_pair's_order": {"agree": 0, "disagree": 0, "too_close_to_tell": 3}, "mean_difference": 0.0, "mean_absolute_difference_as_percent_of_the_mean_size": null, "mean_absolute_difference_in_changes_between_members_as_percent_of_their_mean_size": null}, "optB88-vdW against rev-vdW-DF2": {"on_each_member's_sign": {"agree": 0, "disagree": 0, "too_close_to_tell": 3}, "on_each_pair's_order": {"agree": 0, "disagree": 0, "too_close_to_tell": 3}, "mean_difference": 0.0, "mean_absolute_difference_as_percent_of_the_mean_size": null, "mean_absolute_difference_in_changes_between_members_as_percent_of_their_mean_size": null}, "RPBE against rev-vdW-DF2": {"on_each_member's_sign": {"agree": 0, "disagree": 0, "too_close_to_tell": 3}, "on_each_pair's_order": {"agree": 0, "disagree": 0, "too_close_to_tell": 3}, "mean_difference": 0.0, "mean_absolute_difference_as_percent_of_the_mean_size": null, "mean_absolute_difference_in_changes_between_members_as_percent_of_their_mean_size": null}}}]}